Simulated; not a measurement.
{"series": "Selective deposition: Hf(NEtMe)₄ [tetrakis(ethylmethylamido)hafnium] on a layer of BuSH [butanethiol] on each surface", "what_changes": "the surface", "about": "These values are gathered from the members' own records, and the series may have further members that aren't given here. A pair of members is compared in the methods that have both. The methods disagree on it if two put it in opposite orders, each by more than any stated margin, and it's otherwise too close to tell if one is within that margin. Signs are counted likewise. A percentage is null where the mean size is within the margin. Agreement between methods doesn't show that they're right.", "quantities": [{"quantity": "the whole precursor's adsorption energy on the full layer, in eV", "methods_and_checks": ["Plane-wave PAW DFT on slabs in the DFT code. Learned potentials proposed the structures, r²SCAN+rVV10 converged them, and any other method is a single point on those. Energies have no zero-point terms. Each member has the fastest of its searched reactions, by transition-state theory at 250 °C and 10 Pa, so the sort can change along the series. A product can fall back until its by-product leaves, or until a further step uses it up, which is assumed to take a second. An H atom that splits off an arriving molecule on a metal is assumed not to return. The layer is one packing in a small periodic cell, on an ideal slab, and a missing molecule repeats in every cell. A real layer has a range of gaps, and boundaries and dirt, and can spread aside to make room. A co-reactant can also change it, as by hydrolysing a silane's remaining ligands. So these numbers don't say whether a real film grows. No barrier in a layer has been checked against a measurement. Forty cases on layers were searched again, from another seed and with twice the effort. In r²SCAN+rVV10, 76 bound states moved by 0.06 eV on average (5% of the binding), and three were lower by 0.2 to 0.9 eV. 126 reactions' tops moved by 0.15 eV (13% of their mean distance from the gas's level): 12 were lower by 0.2 to 1.3 eV, and 14 higher by 0.2 to 1.0. So the fastest rate at 250 °C moved over a hundredfold on 17 of 75 faces. Both searches share their potentials and their rules for sites, and can miss the same path. These are calculated steps on ideal slabs, and no forecast of whether or where a film grows, even where the methods agree. A rule that we built on such steps called 22 of 50 published cases of selective deposition rightly (44%), where always saying “no selectivity” gets 25."], "members": [{"member": "amorphous HfO₂ with 6.7 OH per nm²", "r²SCAN+rVV10": -0.85, "rev-vdW-DF2": -0.77, "optB88-vdW": -1.19, "HSE06-D3(BJ)": -0.9, "ωB97M-V": -0.98}, {"member": "bare Cu(111)", "r²SCAN+rVV10": -0.58, "rev-vdW-DF2": -0.53, "optB88-vdW": -0.84}, {"member": "bare Ru(0001)", "r²SCAN+rVV10": -0.68, "rev-vdW-DF2": -0.58, "optB88-vdW": -0.91}]}, {"quantity": "the energy of the fastest reaction's top on the full layer, from the reactants, in eV", "methods_and_checks": ["Plane-wave PAW DFT on slabs in the DFT code. Learned potentials proposed the structures, r²SCAN+rVV10 converged them, and any other method is a single point on those. Energies have no zero-point terms. Each member has the fastest of its searched reactions, by transition-state theory at 250 °C and 10 Pa, so the sort can change along the series. A product can fall back until its by-product leaves, or until a further step uses it up, which is assumed to take a second. An H atom that splits off an arriving molecule on a metal is assumed not to return. The layer is one packing in a small periodic cell, on an ideal slab, and a missing molecule repeats in every cell. A real layer has a range of gaps, and boundaries and dirt, and can spread aside to make room. A co-reactant can also change it, as by hydrolysing a silane's remaining ligands. So these numbers don't say whether a real film grows. No barrier in a layer has been checked against a measurement. Forty cases on layers were searched again, from another seed and with twice the effort. In r²SCAN+rVV10, 76 bound states moved by 0.06 eV on average (5% of the binding), and three were lower by 0.2 to 0.9 eV. 126 reactions' tops moved by 0.15 eV (13% of their mean distance from the gas's level): 12 were lower by 0.2 to 1.3 eV, and 14 higher by 0.2 to 1.0. So the fastest rate at 250 °C moved over a hundredfold on 17 of 75 faces. Both searches share their potentials and their rules for sites, and can miss the same path. These are calculated steps on ideal slabs, and no forecast of whether or where a film grows, even where the methods agree. A rule that we built on such steps called 22 of 50 published cases of selective deposition rightly (44%), where always saying “no selectivity” gets 25."], "members": [{"member": "amorphous HfO₂ with 6.7 OH per nm²", "note": "Hf(NEtMe)₄ → HfC₁₂H₃₂N₄(H)*, with what it took from the face in brackets. Its top is a constrained structure, and no saddle. Somewhere on its path other bonds changed too, or an inhibitor was pushed up.", "r²SCAN+rVV10": -0.35, "rev-vdW-DF2": -0.03, "optB88-vdW": -0.57, "HSE06-D3(BJ)": -0.3, "ωB97M-V": -0.7}, {"member": "bare Cu(111)", "note": "Hf(NEtMe)₄ → C₁₂H₃₁HfN₄* + H*, by C–H scission. Its top is a constrained structure, and no saddle.", "rev-vdW-DF2": 2.88, "optB88-vdW": 2.28}, {"member": "bare Ru(0001)", "note": "Hf(NEtMe)₄ → C₁₂H₃₁HfN₄* + H*, by C–H scission. Its top is a constrained structure, and no saddle.", "r²SCAN+rVV10": 5.18, "rev-vdW-DF2": 5.62, "optB88-vdW": 5.15}]}, {"quantity": "the whole precursor's adsorption energy on the layer with one molecule missing, in eV", "methods_and_checks": ["Plane-wave PAW DFT on slabs in the DFT code. Learned potentials proposed the structures, r²SCAN+rVV10 converged them, and any other method is a single point on those. Energies have no zero-point terms. Each member has the fastest of its searched reactions, by transition-state theory at 250 °C and 10 Pa, so the sort can change along the series. A product can fall back until its by-product leaves, or until a further step uses it up, which is assumed to take a second. An H atom that splits off an arriving molecule on a metal is assumed not to return. The layer is one packing in a small periodic cell, on an ideal slab, and a missing molecule repeats in every cell. A real layer has a range of gaps, and boundaries and dirt, and can spread aside to make room. A co-reactant can also change it, as by hydrolysing a silane's remaining ligands. So these numbers don't say whether a real film grows. No barrier in a layer has been checked against a measurement. Forty cases on layers were searched again, from another seed and with twice the effort. In r²SCAN+rVV10, 76 bound states moved by 0.06 eV on average (5% of the binding), and three were lower by 0.2 to 0.9 eV. 126 reactions' tops moved by 0.15 eV (13% of their mean distance from the gas's level): 12 were lower by 0.2 to 1.3 eV, and 14 higher by 0.2 to 1.0. So the fastest rate at 250 °C moved over a hundredfold on 17 of 75 faces. Both searches share their potentials and their rules for sites, and can miss the same path. These are calculated steps on ideal slabs, and no forecast of whether or where a film grows, even where the methods agree. A rule that we built on such steps called 22 of 50 published cases of selective deposition rightly (44%), where always saying “no selectivity” gets 25."], "members": [{"member": "amorphous HfO₂ with 6.7 OH per nm²", "r²SCAN+rVV10": -1.14, "rev-vdW-DF2": -1.02, "optB88-vdW": -1.5, "HSE06-D3(BJ)": -1.24, "ωB97M-V": -1.32}, {"member": "bare Cu(111)", "r²SCAN+rVV10": -0.68, "rev-vdW-DF2": -0.58, "optB88-vdW": -0.93}, {"member": "bare Ru(0001)", "r²SCAN+rVV10": -0.74, "rev-vdW-DF2": -0.63, "optB88-vdW": -1.01}]}, {"quantity": "the energy of the fastest reaction's top on the layer with one molecule missing, from the reactants, in eV", "methods_and_checks": ["Plane-wave PAW DFT on slabs in the DFT code. Learned potentials proposed the structures, r²SCAN+rVV10 converged them, and any other method is a single point on those. Energies have no zero-point terms. Each member has the fastest of its searched reactions, by transition-state theory at 250 °C and 10 Pa, so the sort can change along the series. A product can fall back until its by-product leaves, or until a further step uses it up, which is assumed to take a second. An H atom that splits off an arriving molecule on a metal is assumed not to return. The layer is one packing in a small periodic cell, on an ideal slab, and a missing molecule repeats in every cell. A real layer has a range of gaps, and boundaries and dirt, and can spread aside to make room. A co-reactant can also change it, as by hydrolysing a silane's remaining ligands. So these numbers don't say whether a real film grows. No barrier in a layer has been checked against a measurement. Forty cases on layers were searched again, from another seed and with twice the effort. In r²SCAN+rVV10, 76 bound states moved by 0.06 eV on average (5% of the binding), and three were lower by 0.2 to 0.9 eV. 126 reactions' tops moved by 0.15 eV (13% of their mean distance from the gas's level): 12 were lower by 0.2 to 1.3 eV, and 14 higher by 0.2 to 1.0. So the fastest rate at 250 °C moved over a hundredfold on 17 of 75 faces. Both searches share their potentials and their rules for sites, and can miss the same path. These are calculated steps on ideal slabs, and no forecast of whether or where a film grows, even where the methods agree. A rule that we built on such steps called 22 of 50 published cases of selective deposition rightly (44%), where always saying “no selectivity” gets 25."], "members": [{"member": "amorphous HfO₂ with 6.7 OH per nm²", "note": "O–H* + Hf(NEtMe)₄ → O–Hf(NEtMe)₃* + HNEtMe.", "r²SCAN+rVV10": -0.99, "rev-vdW-DF2": -0.75, "optB88-vdW": -1.26, "HSE06-D3(BJ)": -1.03, "ωB97M-V": -1.14}, {"member": "bare Cu(111)", "note": "Hf(NEtMe)₄ → C₁₂H₃₁HfN₄* + H*, by C–H scission.", "r²SCAN+rVV10": 1.76, "rev-vdW-DF2": 1.85, "optB88-vdW": 1.29}, {"member": "bare Ru(0001)", "note": "Hf(NEtMe)₄ → C₁₂H₃₁HfN₄* + H*, by C–H scission.", "r²SCAN+rVV10": 1.12, "rev-vdW-DF2": 1.54, "optB88-vdW": 1.11}]}]}